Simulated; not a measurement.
{"series": "Adsorption of GeH4 on α-Al₂O₃(0001)", "what_changes": "how the surface is ended", "about": "These values are gathered from the members' own records, and the series may have further members that aren't given here. A pair of members is compared in the methods that have both. The methods disagree on it if two put it in opposite orders, each by more than any stated margin, and it's otherwise too close to tell if one is within that margin. Signs are counted likewise. A percentage is null where the mean size is within the margin. Agreement between methods doesn't show that they're right.", "quantities": [{"quantity": "adsorption energy, in eV", "methods_and_checks": ["Plane-wave PAW DFT, with one adsorbate in a periodic slab's cell. A learned potential proposed the poses, r²SCAN+rVV10 relaxed the best, and the other functionals took its lowest structure, which they relaxed again on metals and left as it was elsewhere, so another form may be lower in them. Each value is for the lowest structure found in which the adsorbate stays whole, counted from the clean slab and the free adsorbate, and is negative for binding. A member that reacted in every start, or in effect in its lowest structure, is missing. Reactions weren't searched for and no barrier was calculated, so a member with no remark on a lower product may be only metastable too. Members can also differ in their cell, as each one's coverage shows, and unlike surfaces in their slab's thickness and in how fully they're ended."], "members": [{"member": "bare α-Al₂O₃(0001)", "note": "0.7 per nm²; H partly bonded to the surface's Al at 1.90 Å; its class is unchecked against measurements", "r²SCAN+rVV10": -0.53, "rev-vdW-DF2": -0.47, "RPBE-D3": -0.49, "HSE06-D3": -0.64, "ωB97M-V": -0.52}, {"member": "fluorinated α-Al₂O₃(0001), with 15.3 bridging F per nm²", "note": "0.7 per nm²; no bond to the surface; its class is unchecked against measurements", "r²SCAN+rVV10": -0.16, "rev-vdW-DF2": -0.15, "RPBE-D3": -0.19, "HSE06-D3": -0.24, "ωB97M-V": -0.18}, {"member": "hydroxylated α-Al₂O₃(0001), with 15.3 bridging OH per nm²", "note": "0.7 per nm²; no bond to the surface; its class is unchecked against measurements", "r²SCAN+rVV10": -0.28, "rev-vdW-DF2": -0.25, "RPBE-D3": -0.32, "HSE06-D3": -0.36, "ωB97M-V": -0.32}], "agreement": {"margin": 0.05, "all methods": {"on_each_member's_sign": {"agree": 3, "disagree": 0}, "on_each_pair's_order": {"agree": 3, "disagree": 0}}, "rev-vdW-DF2 against r²SCAN+rVV10": {"on_each_member's_sign": {"agree": 3, "disagree": 0}, "on_each_pair's_order": {"agree": 3, "disagree": 0}, "mean_difference": 0.0333, "mean_absolute_difference_as_percent_of_the_mean_size": 10.3, "mean_absolute_difference_in_changes_between_members_as_percent_of_their_mean_size": 13.5}, "RPBE-D3 against r²SCAN+rVV10": {"on_each_member's_sign": {"agree": 3, "disagree": 0}, "on_each_pair's_order": {"agree": 3, "disagree": 0}, "mean_difference": -0.01, "mean_absolute_difference_as_percent_of_the_mean_size": 11.3, "mean_absolute_difference_in_changes_between_members_as_percent_of_their_mean_size": 21.6}, "HSE06-D3 against r²SCAN+rVV10": {"on_each_member's_sign": {"agree": 3, "disagree": 0}, "on_each_pair's_order": {"agree": 3, "disagree": 0}, "mean_difference": -0.09, "mean_absolute_difference_as_percent_of_the_mean_size": 27.8, "mean_absolute_difference_in_changes_between_members_as_percent_of_their_mean_size": 8.1}, "ωB97M-V against r²SCAN+rVV10": {"on_each_member's_sign": {"agree": 3, "disagree": 0}, "on_each_pair's_order": {"agree": 3, "disagree": 0}, "mean_difference": -0.0167, "mean_absolute_difference_as_percent_of_the_mean_size": 7.2, "mean_absolute_difference_in_changes_between_members_as_percent_of_their_mean_size": 13.5}}}]}